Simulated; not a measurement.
{"reaction": "Ga(C2H5)3 + CF3 → Ga(CH3CH)(C2H5)2 + CHF3", "what": "Abstraction in the gas: CF3 takes H from C.", "about": "One reaction of two uncharged molecules in the gas. The first is a precursor for atomic layer or chemical vapour deposition, a fragment of one or the product of its earlier exchanges, and the other a co-reactant, etchant, by-product or radical that it may meet. Such reactions run where doses overlap, and are only analogues of those on a surface. The reaction was listed by rule, so the same pair may react faster in another way, and its molecules may never have been made. Each is taken as a monomer, though some, such as BH3 and many of Al's, dimerise. Formulas show which atoms are joined, and no multiple bonds.", "method": {"program": "PySCF 2.15.1, in Gaussian basis sets with density fitting. Elements beyond Kr have scalar-relativistic core potentials, and lighter ones no relativity.", "search": "The learned potential OrbMol-v2 searched each molecule's shapes, conformers and spins. It sought the path from random guesses with the bonds half made, and by drawing the free molecules together, and followed each saddle down on both sides. Isomers of one complex are taken to interconvert freely.", "structures": "The lowest few forms of each molecule and the lowest path's saddles were relaxed in ωB97X-D3(BJ), in def2-TZVP with def2-SVP on C and H. So were that path's intermediates, and the reactants' complex and the deepest one where the potential binds them by over 34 kJ/mol, in one whole spin. That functional also gave the harmonic vibrations (by finite differences), the dipoles, the Mayer bond orders and the Hirshfeld charges, whose free atoms are spherical, spin-restricted Hartree–Fock ones.", "energies": "Single points on those structures in def2-TZVPD, with no counterpoise correction. ωB97M-V is the main method, and each molecule has the spin that is lowest in it. Open shells are unrestricted, and so is a singlet saddle, pair's complex or molecule with a partly filled d shell, where ωB97X-D3(BJ) finds that lower. Those states were tested for stability only in that functional, from which the others start. The d⁰ molecules of Cr, Ru and Os were tested too, unless a doubt says otherwise, but are taken as open shells only where all four functionals prefer that by 8 kJ/mol or more, since exact exchange favours it. Other singlet molecules are restricted and untested. r²SCAN has no exact exchange, and usually puts barriers too low. Spin–orbit coupling is left out, but for the levels of free O, OH and halogen atoms, which are from separate first-order PBE0 runs in our DFT code.", "thermal_terms": "Ideal gases at 1 bar, of rigid rotors with unscaled harmonic vibrations, each in one conformer. The entropy of modes under about 100 cm⁻¹ is damped by Grimme's formula. All the methods share these terms.", "rates": "Transition-state theory from the free reactants over each saddle, with Eckart's tunnelling. That is in series with their meeting, as hard spheres 5 Å across, and with the products' parting, by detailed balance with such a meeting (or for a single product, with its falling apart at kT/h). They're forward rates, in the limit of high pressure, with any complex in a steady state. An error of 10 kJ/mol changes one eightfold at 300 °C. The shared entropies' error can be tenfold too, and isn't in the spread."}, "known_errors": ["Against measurements on small molecules, ωB97M-V missed three of our five marks. Its reaction enthalpies are off by 7 kJ/mol on average (8%) in 27 cases with no transition metal, which passed, and by 20 (24%) in 14 with one, which missed. Its 16 rates of abstraction are off threefold on average, which passed. Its 12 other rates are off twentyfold, and their changes between like cases by 106%, which missed. The worst are its only two of transition metals: Ti(NMe2)4 with NH3 is ten million times too slow, for no known reason, and Fe(CO)4 with H2, which changes spin, 20,000 times too fast. Its 20 activation energies are off by 7 kJ/mol (42%), which missed. In that order CCSD(T), which lacks that Ti case, is off by 6%, 16%, elevenfold, eightfold and 21%. Four more cases have no calculated rate. Nearly all the rates are of silanes and germanes, and none is of Mo, W, Ru, Rh or Ir, nor of an exchange between centres, a silylation, an addition to an oxo or a transfer of O.", "In 47 random cases with a rate, most of them small, a separate search from other random starts gave one over ten times higher in 1 (2%), by 300,000 times, and over ten times lower in 2.", "DFT refines only the potential's lowest saddle for a stage, unless that fails. "], "molecules": {"Ga(C2H5)3": {"spin": "singlet", "reacting_bonds": ["C–H 1.11 Å, order 0.92"], "charges_e": ["Ga +0.50", "C -0.23"], "dipole_D": 0.0, "symmetry_number": 3}, "CF3": {"spin": "doublet", "dipole_D": 0.29, "symmetry_number": 3}, "Ga(CH3CH)(C2H5)2": {"spin": "doublet", "charges_e": ["Ga +0.46"], "dipole_D": 0.57, "symmetry_number": 1}, "CHF3": {"spin": "singlet", "reacting_bonds": ["C–H 1.10 Å, order 0.99"], "charges_e": ["C +0.21"], "dipole_D": 1.66, "symmetry_number": 3}}, "reaction_enthalpy_at_298_K_kJ_mol": {"ωB97M-V": -54.0, "PW6B95-D3(BJ)": -48.8, "PBE0-D3(BJ)": -47.4, "r²SCAN-D4": -49.2, "range": "6.6 kJ/mol, 13% of their mean size", "signs": "agree"}, "of_which_zero_point_kJ_mol": 1.2, "reaction_entropy_at_298_K_J_mol_K": 5.7, "ωB97M-V_reaction_free_energy_at_1_bar_kJ_mol": {"100 °C": -56.3, "200 °C": -57.0, "300 °C": -57.7, "400 °C": -58.4}, "paths": [{"whole_spin": "doublet", "tries": 224, "path": "The lowest found. A lower one may exist.", "stages": [{"saddle_between": "the reactants' complex and the products' complex, by descents on the potential, whose saddle is like this one", "imaginary_mode_cm-1": "1343i", "enthalpy_over_the_free_reactants_at_298_K_kJ_mol": {"ωB97M-V": 15.8, "PW6B95-D3(BJ)": 13.8, "PBE0-D3(BJ)": 8.8, "r²SCAN-D4": 1.2, "range": "14.6 kJ/mol, 147% of their mean size", "signs": "too near zero to tell"}, "of_which_zero_point_kJ_mol": -11.3, "entropy_at_298_K_J_mol_K": -149.2, "parting": ["C–H 1.26 Å, order 0.61"], "forming": ["C–H 1.47 Å, order 0.39"], "charge_on_the_first_reactants_atoms_e": 0.03, "spin_on_them": 0.46, "structure_Å": "Ga 0.00 0.00 0.00; C 1.76 -0.78 -0.47; H 1.52 -1.01 -1.69; H 2.59 -0.06 -0.56; C 2.18 -2.09 0.16; H 1.37 -2.84 0.14; H 2.45 -1.94 1.22; H 3.06 -2.54 -0.33; C -0.42 1.82 -0.62; H -1.41 1.80 -1.11; H -0.57 2.46 0.27; C 0.63 2.44 -1.55; H 0.37 3.46 -1.87; H 1.62 2.50 -1.06; H 0.77 1.83 -2.46; C -1.28 -1.11 1.01; H -1.36 -2.09 0.49; H -0.83 -1.35 1.99; C -2.67 -0.48 1.18; H -3.36 -1.13 1.75; H -2.61 0.48 1.71; H -3.14 -0.28 0.20; F 1.11 -2.62 -3.33; C 0.96 -1.33 -3.01; F 1.42 -0.56 -3.99; F -0.35 -1.07 -2.82"}], "lowest_complexes_found": [{"what": "the reactants' complex", "enthalpy_over_the_free_reactants_at_298_K_kJ_mol": {"ωB97M-V": -77.9, "PW6B95-D3(BJ)": -70.2, "PBE0-D3(BJ)": -65.6, "r²SCAN-D4": -78.1, "range": "12.5 kJ/mol, 17% of their mean size", "signs": "agree"}, "entropy_at_298_K_J_mol_K": -152.6, "parting": ["C–H 1.10 Å, order 0.93"], "forming": ["C–H 3.04 Å, order 0.00"], "other_bonds_between_the_two": ["Ga–C 2.05 Å, order 0.83"], "charge_on_the_first_reactants_atoms_e": 0.27, "spin_on_them": 0.98}]}], "rates": {"°C": [100, 200, 300, 400], "log10_rate_constant_cm3_per_molecule_and_s": {"ωB97M-V": [-16.1, -15.7, -15.4, -15.2], "PW6B95-D3(BJ)": [-15.8, -15.5, -15.2, -15.0], "PBE0-D3(BJ)": [-15.2, -15.0, -14.8, -14.6], "r²SCAN-D4": [-14.6, -14.5, -14.4, -14.2], "range": [1.5, 1.2, 1.0, 1.0]}, "ωB97M-V_log10_chance_per_collision": [-6.6, -6.3, -6.0, -5.8], "ωB97M-V_limited_at_300_°C_by": "a saddle", "ωB97M-V_tunnelling_factor_at_the_highest_saddle": [2.8, 1.9, 1.6, 1.4]}, "run_times": ["search over shapes, conformers and spins, with the learned potential OrbMol-v2, 4 runs (4 to 22 atoms): 11 to 76 s each on 4 vCPUs (AMD EPYC, Intel Xeon).", "ωB97X-D3(BJ) relaxations and vibrations, and single points in four functionals, in PySCF, 2 runs (21 to 22 atoms): 920 to 1,162 s each on 8 vCPUs (AMD EPYC).", "ωB97X-D3(BJ) relaxations and vibrations, and single points in four functionals, in PySCF, 2 runs (4 to 5 atoms): 54 to 77 s each on 4 vCPUs (AMD EPYC).", "search for a reaction's path, with the learned potential OrbMol-v2, 2 runs (26 atoms): 700 to 1,067 s each on 16 vCPUs (AMD EPYC).", "ωB97X-D3(BJ) saddle search and vibrations, and single points in four functionals, in PySCF (26 atoms): 3,563 s on 16 vCPUs (AMD EPYC).", "ωB97X-D3(BJ) relaxation of a complex, its vibrations, and single points in four functionals, in PySCF (26 atoms): 2,661 s on 16 vCPUs (AMD EPYC)."]}